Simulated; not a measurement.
{"material": "amorphous Si₉₅Ti₅ oxynitride with 12% N", "family": "silicate, aluminate and oxynitride glasses", "design": {"Al": 0, "Mg": 0, "Sr": 0, "La": 0, "Y": 0, "Sc": 0, "Ta": 0, "Ti": 5, "nitrogen": 12}, "nominal_atomic_percent": {"Si": 32.91, "Ti": 1.73, "O": 57.52, "N": 7.84}, "method": "One small cell of this glass, which a learned potential quenched from the melt. r²SCAN in the DFT code relaxed the atoms without spin, in a cell whose volume the potential had set, and HSE06 was run on the result. A gap lies between a cell's highest filled and lowest empty levels at Γ, so tail and defect states count. The formation energy is from the elements' crystals and O₂ and N₂ molecules, with no correction. The quench is many orders of magnitude faster than any real melt's, and the glass has no hydrogen or pores, so a deposited film may be denser or lighter. This composition may crystallise, unmix or lose nitrogen when it is really melted.", "check_against_measurements": "None of these values has been checked against measurements.", "atoms_in_the_cell": {"N": 6, "O": 45, "Si": 26, "Ti": 1}, "shows_crystalline_order": false, "formation_energy_ev_per_atom": -2.641, "r2scan_gap_ev": 2.913, "hse06_gap_ev": 4.142, "relaxation": {"converged": true, "steps": 7, "energy_change_ev": -0.118, "largest_force_left_ev_per_angstrom": 0.045}, "structure_from_the_learned_potential": {"cubic_cell_side_angstrom": 10.396, "positions_angstrom": {"N": [[5.728, 4.386, 0.402], [9.908, 6.953, 10.002], [3.467, 7.616, 8.728], [3.447, 8.264, 6.376], [1.629, 9.285, 4.434], [0.951, 1.761, 3.352]], "O": [[3.7, 3.35, 9.435], [3.214, 0.621, 5.828], [5.799, 9.127, 8.111], [2.156, 1.244, 9.777], [7.636, 1.983, 0.639], [0.65, 7.769, 2.272], [9.595, 4.714, 4.231], [1.37, 3.652, 8.886], [8.201, 6.526, 3.044], [0.603, 4.389, 6.286], [6.148, 0.315, 2.249], [2.718, 3.049, 6.599], [6.074, 3.152, 8.34], [9.552, 8.433, 4.301], [4.537, 9.609, 4.143], [9.312, 0.442, 2.91], [0.662, 9.466, 9.316], [6.601, 4.75, 6.237], [8.179, 5.989, 8.016], [10.012, 2.53, 1.052], [2.326, 3.079, 1.334], [3.447, 2.494, 3.945], [7.046, 10.042, 10.159], [2.873, 9.174, 0.403], [7.215, 6.636, 10.369], [0.768, 0.141, 1.211], [7.747, 7.075, 5.644], [8.631, 8.681, 8.461], [2.495, 5.65, 7.31], [0.764, 7.65, 7.599], [5.127, 2.549, 5.924], [7.579, 0.402, 7.554], [9.457, 0.623, 5.748], [6.865, 0.396, 4.919], [10.274, 5.418, 1.757], [2.064, 6.626, 0.475], [7.687, 2.515, 6.248], [5.266, 1.65, 0.059], [1.028, 6.58, 4.711], [1.754, 4.339, 3.718], [4.685, 7.091, 0.662], [8.122, 4.025, 2.176], [8.7, 4.38, 10.035], [6.913, 8.602, 3.621], [5.692, 6.785, 7.332]], "Si": [[5.807, 5.967, 0.364], [3.214, 9.512, 5.156], [0.519, 6.719, 1.015], [1.675, 10.206, 10.342], [8.566, 3.261, 0.813], [7.091, 6.158, 6.811], [10.168, 8.207, 8.818], [4.707, 8.042, 7.607], [7.288, 9.63, 8.605], [2.155, 2.917, 3.009], [7.894, 0.94, 6.067], [6.497, 0.846, 0.738], [10.387, 1.283, 2.018], [6.333, 3.243, 6.742], [0.707, 7.952, 3.896], [8.086, 7.674, 4.18], [8.527, 5.944, 9.609], [3.259, 7.631, 10.391], [2.361, 7.28, 7.437], [2.31, 2.853, 10.049], [3.606, 2.181, 5.557], [5.264, 3.159, 9.775], [9.037, 5.175, 2.805], [0.698, 4.973, 4.773], [6.084, 9.989, 3.727], [1.817, 4.159, 7.37]], "Ti": [[0.134, 0.277, 4.328]]}}, "structure_relaxed_by_dft": {"cubic_cell_side_angstrom": 10.396, "positions_angstrom": {"N": [[5.69, 4.36, 0.334], [9.871, 6.938, 10.003], [3.457, 7.645, 8.735], [3.426, 8.319, 6.391], [1.617, 9.293, 4.409], [0.973, 1.85, 3.374]], "O": [[3.708, 3.291, 9.364], [3.097, 0.672, 5.749], [5.794, 9.16, 8.122], [2.143, 1.222, 9.73], [7.61, 1.986, 0.659], [0.591, 7.775, 2.271], [9.629, 4.68, 4.212], [1.382, 3.651, 8.855], [8.198, 6.499, 3.049], [0.632, 4.385, 6.253], [6.17, 0.29, 2.259], [2.779, 3.128, 6.555], [6.097, 3.056, 8.338], [9.524, 8.394, 4.34], [4.558, 9.641, 4.191], [9.408, 0.411, 2.945], [0.639, 9.419, 9.466], [6.513, 4.727, 6.274], [8.115, 5.965, 8.04], [9.995, 2.488, 1.028], [2.327, 3.07, 1.294], [3.497, 2.542, 3.903], [7.074, 10.052, 10.16], [2.922, 9.187, 0.425], [7.197, 6.606, 0.017], [0.91, 0.187, 1.31], [7.704, 7.02, 5.646], [8.631, 8.703, 8.457], [2.468, 5.693, 7.329], [0.757, 7.706, 7.63], [5.151, 2.447, 5.923], [7.58, 0.423, 7.545], [9.492, 0.66, 5.757], [6.916, 0.375, 4.91], [10.266, 5.402, 1.735], [2.027, 6.666, 0.457], [7.708, 2.536, 6.215], [5.241, 1.596, 0.069], [1.028, 6.59, 4.696], [1.796, 4.393, 3.678], [4.669, 7.065, 0.659], [8.128, 4.006, 2.18], [8.689, 4.357, 10.031], [6.891, 8.562, 3.639], [5.664, 6.814, 7.345]], "Si": [[5.769, 5.934, 0.324], [3.189, 9.531, 5.141], [0.492, 6.723, 1.018], [1.712, 10.205, 10.39], [8.559, 3.248, 0.816], [7.033, 6.137, 6.826], [10.15, 8.216, 8.849], [4.696, 8.083, 7.623], [7.285, 9.653, 8.599], [2.199, 2.967, 2.985], [7.924, 0.955, 6.058], [6.493, 0.828, 0.75], [0.047, 1.314, 2.042], [6.329, 3.195, 6.74], [0.675, 7.965, 3.901], [8.071, 7.637, 4.196], [8.491, 5.924, 9.622], [3.259, 7.639, 0.005], [2.346, 7.32, 7.444], [2.317, 2.826, 10.002], [3.615, 2.206, 5.516], [5.259, 3.091, 9.752], [9.047, 5.157, 2.803], [0.724, 4.98, 4.749], [6.103, 9.972, 3.741], [1.836, 4.186, 7.344]], "Ti": [[0.199, 0.363, 4.356]]}}, "run_times": ["a learned potential's quench at 7 K/ps in LAMMPS, 4 melts to a run, 4 runs (396 to 404 atoms): 4,221 to 6,425 s each on 4 vCPUs (AMD EPYC).", "a learned potential's quench of 6 small cells in LAMMPS (78 atoms): 295 s on 4 vCPUs (AMD EPYC).", "r²SCAN relaxation, 6 runs (78 atoms): 30 to 99 s each on 16 vCPUs (Intel Xeon).", "r²SCAN single point, 6 runs (78 atoms): 7 to 19 s each on 16 vCPUs (Intel Xeon).", "HSE06 single point, 6 runs (78 atoms): 17 to 36 s each on 16 vCPUs (Intel Xeon)."]}